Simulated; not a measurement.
{"series": "The 180° wall on (110), with the tetragonal pattern reversed and the polar layers in register, moving so that the threefold oxygens pass through the cations' plane, into the next tetrahedron along c, in crystals of the fluorite family on their own lattices", "what_changes": "the crystal", "about": "These values are gathered from the members' own records, and the series may have further members that aren't given here. A pair of members is compared in the methods that have both. The methods disagree on it if two put it in opposite orders, each by more than any stated margin, and it's otherwise too close to tell if one is within that margin. Signs are counted likewise. A percentage is null where the mean size is within the margin. Agreement between methods doesn't show that they're right.", "quantities": [{"quantity": "the wall's energy, in mJ/m²", "methods_and_checks": ["Plane-wave PAW DFT at 0 K in the DFT code. r²SCAN+rVV10, r²SCAN and PBEsol each have their own structures, and the LDA and HSE06 are single points on the first's, scaled to their own lattices. No directly measured wall energy was found to check these against."], "members": [{"member": "HfO₂", "r²SCAN+rVV10": 171.3, "r²SCAN": 184.7, "PBEsol": 165.7, "LDA": 167.5, "HSE06": 200.4}, {"member": "Hf₀.₅Zr₀.₅O₂ (ordered, in planes that alternate along a)", "r²SCAN+rVV10": 146.1, "r²SCAN": 161.1, "PBEsol": 145.5, "LDA": 144.3, "HSE06": 184.6}, {"member": "Hf₀.₅Zr₀.₅O₂ (ordered, in planes that alternate along b)", "r²SCAN+rVV10": 162.7, "r²SCAN": 177.2, "PBEsol": 159.4, "LDA": 160.6, "HSE06": 195.7}, {"member": "Hf₀.₅Zr₀.₅O₂ (ordered, in planes that alternate along c)", "r²SCAN+rVV10": 163.5, "r²SCAN": 178.1, "PBEsol": 159.8, "LDA": 160.8, "HSE06": 196.9}, {"member": "Hf₀.₇₅Zr₀.₂₅O₂ (ordered, with one Zr in each 12-atom cell)", "r²SCAN+rVV10": 175.4, "r²SCAN": 189.2, "PBEsol": 169.6, "LDA": 172.0, "HSE06": 204.1}, {"member": "ZrO₂", "r²SCAN+rVV10": 156.3, "r²SCAN": 172.3, "PBEsol": 154.2, "LDA": 154.3, "HSE06": 193.9}, {"member": "Zr₀.₇₅Hf₀.₂₅O₂ (ordered, with one Hf in each 12-atom cell)", "r²SCAN+rVV10": 151.6, "r²SCAN": 167.0, "PBEsol": 150.0, "LDA": 149.8, "HSE06": 189.1}], "agreement": {"margin": 2.0, "all methods": {"on_each_member's_sign": {"agree": 7, "disagree": 0}, "on_each_pair's_order": {"agree": 19, "disagree": 0, "too_close_to_tell": 2}}, "r²SCAN against r²SCAN+rVV10": {"on_each_member's_sign": {"agree": 7, "disagree": 0}, "on_each_pair's_order": {"agree": 20, "disagree": 0, "too_close_to_tell": 1}, "mean_difference": 14.7, "mean_absolute_difference_as_percent_of_the_mean_size": 9.1, "mean_absolute_difference_in_changes_between_members_as_percent_of_their_mean_size": 8.6}, "PBEsol against r²SCAN+rVV10": {"on_each_member's_sign": {"agree": 7, "disagree": 0}, "on_each_pair's_order": {"agree": 20, "disagree": 0, "too_close_to_tell": 1}, "mean_difference": -3.24, "mean_absolute_difference_as_percent_of_the_mean_size": 2.0, "mean_absolute_difference_in_changes_between_members_as_percent_of_their_mean_size": 18.7}, "LDA against r²SCAN+rVV10": {"on_each_member's_sign": {"agree": 7, "disagree": 0}, "on_each_pair's_order": {"agree": 20, "disagree": 0, "too_close_to_tell": 1}, "mean_difference": -2.51, "mean_absolute_difference_as_percent_of_the_mean_size": 1.6, "mean_absolute_difference_in_changes_between_members_as_percent_of_their_mean_size": 7.4}, "HSE06 against r²SCAN+rVV10": {"on_each_member's_sign": {"agree": 7, "disagree": 0}, "on_each_pair's_order": {"agree": 19, "disagree": 0, "too_close_to_tell": 2}, "mean_difference": 34.0, "mean_absolute_difference_as_percent_of_the_mean_size": 21.1, "mean_absolute_difference_in_changes_between_members_as_percent_of_their_mean_size": 37.8}}}, {"quantity": "the barrier to one step of the whole wall, in mJ/m²", "methods_and_checks": ["Plane-wave PAW DFT at 0 K in the DFT code. r²SCAN+rVV10, r²SCAN and PBEsol each have their own structures, and the LDA and HSE06 are single points on the first's, scaled to their own lattices. These barriers are for a periodic cell, and none has been checked against a measurement. In AlN eight defects' effects on one changed by 100% of their mean size, on average, in a cell of twice the area."], "members": [{"member": "HfO₂", "note": "In r²SCAN+rVV10: The band may rise 0.01 eV (11% of its height) higher between two of its images.", "r²SCAN+rVV10": 47.7, "r²SCAN": 53.6, "PBEsol": 51.2, "LDA": 50.6, "HSE06": 57.0}, {"member": "Hf₀.₅Zr₀.₅O₂ (ordered, in planes that alternate along a)", "r²SCAN+rVV10": 63.9, "r²SCAN": 65.6, "PBEsol": 64.2, "LDA": 67.8, "HSE06": 61.9}, {"member": "Hf₀.₅Zr₀.₅O₂ (ordered, in planes that alternate along b)", "r²SCAN+rVV10": 52.0, "r²SCAN": 58.6, "PBEsol": 54.5, "LDA": 54.3, "HSE06": 58.3}, {"member": "Hf₀.₅Zr₀.₅O₂ (ordered, in planes that alternate along c)", "r²SCAN+rVV10": 46.4, "r²SCAN": 51.5, "PBEsol": 50.5, "LDA": 50.4, "HSE06": 54.8}, {"member": "Hf₀.₇₅Zr₀.₂₅O₂ (ordered, with one Zr in each 12-atom cell)", "note": "In PBEsol: The band didn't fully converge, and the largest force at its top is 0.01 eV/Å.", "r²SCAN+rVV10": 44.9, "r²SCAN": 50.8, "PBEsol": 50.7, "LDA": 48.3, "HSE06": 57.6}, {"member": "ZrO₂", "r²SCAN+rVV10": 33.3, "r²SCAN": 38.3, "PBEsol": 38.7, "LDA": 38.0, "HSE06": 44.5}, {"member": "Zr₀.₇₅Hf₀.₂₅O₂ (ordered, with one Hf in each 12-atom cell)", "r²SCAN+rVV10": 57.1, "r²SCAN": 58.1, "PBEsol": 56.9, "LDA": 61.2, "HSE06": 58.1}], "agreement": {"margin": 2.0, "all methods": {"on_each_member's_sign": {"agree": 7, "disagree": 0}, "on_each_pair's_order": {"agree": 13, "disagree": 1, "too_close_to_tell": 7}}, "r²SCAN against r²SCAN+rVV10": {"on_each_member's_sign": {"agree": 7, "disagree": 0}, "on_each_pair's_order": {"agree": 18, "disagree": 0, "too_close_to_tell": 3}, "mean_difference": 4.46, "mean_absolute_difference_as_percent_of_the_mean_size": 9.0, "mean_absolute_difference_in_changes_between_members_as_percent_of_their_mean_size": 21.4}, "PBEsol against r²SCAN+rVV10": {"on_each_member's_sign": {"agree": 7, "disagree": 0}, "on_each_pair's_order": {"agree": 18, "disagree": 0, "too_close_to_tell": 3}, "mean_difference": 3.06, "mean_absolute_difference_as_percent_of_the_mean_size": 6.3, "mean_absolute_difference_in_changes_between_members_as_percent_of_their_mean_size": 24.5}, "LDA against r²SCAN+rVV10": {"on_each_member's_sign": {"agree": 7, "disagree": 0}, "on_each_pair's_order": {"agree": 19, "disagree": 0, "too_close_to_tell": 2}, "mean_difference": 3.61, "mean_absolute_difference_as_percent_of_the_mean_size": 7.3, "mean_absolute_difference_in_changes_between_members_as_percent_of_their_mean_size": 8.4}, "HSE06 against r²SCAN+rVV10": {"on_each_member's_sign": {"agree": 7, "disagree": 0}, "on_each_pair's_order": {"agree": 13, "disagree": 0, "too_close_to_tell": 8}, "mean_difference": 6.7, "mean_absolute_difference_as_percent_of_the_mean_size": 14.7, "mean_absolute_difference_in_changes_between_members_as_percent_of_their_mean_size": 55.4}}}]}